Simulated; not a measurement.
{"material": "P3₁21 BeF₂(10-11) on C2/m Sc₂Si₂O₇(010)", "family": "junctions of semiconductors and insulators", "design": {"substrate": "Sc2Si2O7", "film": "BeF2", "fit": 1}, "method": "One abrupt interface between two stoichiometric slabs in vacuum, at 0 K, with the film strained to the substrate. Indices are on the axes of each space group's standard setting. Each crystal was relaxed beforehand in r²SCAN+rVV10 in VASP. The learned potential PET-MAD ranked its faces and endings, and with D3 chose the arrangement, and but for magnetic metals and some other magnets set the film's thinning and inner displacements and each slab's far face, which DFT holds as they are. r²SCAN+rVV10 in our DFT code (PAW, 480 eV, dipole correction) relaxed up to 6 Å on each side of the interface, and the same atoms of each slab alone, for up to three pairs of endings. The values are those of the pair with the highest work of separation less the cost of its two cuts, which is the potential's less what the bare slabs gain in DFT. Band edges are those of the unstrained bulk crystals in HSE06, plus any spin–orbit shift from r²SCAN in VASP, lined up by the atoms' potentials in each slab's middle, and followed to the interface along any field there.", "check_against_measurements": {"summary": "The valence offsets were compared with published measurements on 103 pairs, whatever face was measured, and the conduction offsets on 40, many of them derived from measured gaps. They were 0.91 and 0.93 eV off (root mean square). Half of the valence offsets were within 0.38 eV, but 19 missed by over 1 eV, and the worst by 3.9 eV. Sorted afterwards, those with a face that is said to be made neutral by a partly filled plane, or with a warning of a field, did no better than predicting no change, and those with a gap of over 6 eV were about 1.2 eV off. The work and the dipole are unchecked. About a fifth of the library was added after this comparison: most of its magnets, ordered alloys and semimetals, every crystal of over 24 atoms, and those with Pr, Nd or a noble gas.", "properties": {"valence offset": {"bar": "missed, with a mean error in a change of 0.92 eV, against a bar of 0.35 and 1.76 for predicting no change", "least_change_taken_as_resolved": "0.95 eV"}, "conduction offset": {"bar": "missed, with a mean error in a change of 0.70 eV, against a bar of 0.35 and 1.42 for predicting no change", "least_change_taken_as_resolved": "0.95 eV"}}}, "warnings": ["Nothing tests how far the two crystals would react in time, or whether this interface could be grown. Other faces, endings or oxygen contents can give very different values."], "caution": "Some of these results are doubtful; see the notes after them.", "substrate": {"formula": "Sc2Si2O7", "space_group": "C2/m", "lattice_lengths_A": [6.513, 8.496, 4.681], "face": "(010)", "cells_in_the_ending": 1, "outer_planes_before_relaxing": "ScO₂, Si₂O₃ at 1.6 Å, ScO₂ at 3.1 Å", "on_the_relaxed_bare_face": "each element's outermost atom lies at a depth of 0.0 Å for O, 0.1 Å for Sc and 1.3 Å for Si", "hse06_gap_eV": 6.39, "r2scan_rvv10_gap_without_spin_orbit_coupling_eV": 4.94, "spin_orbit_coupling_included": false, "bare_ionisation_energy_eV": 7.29, "bare_electron_affinity_eV": 0.9}, "film": {"formula": "BeF2", "space_group": "P3_121", "lattice_lengths_A": [4.613, 4.613, 5.093], "face": "(10-11)", "cells_in_the_ending": 1, "outer_planes_before_relaxing": "F, BeF₂ at 1.0 Å, BeF at 1.3 Å, BeF at 1.6 Å", "on_the_relaxed_bare_face": "each element's outermost atom lies at a depth of 0.0 Å for F and 0.9 Å for Be", "note": "The lattice lengths are the unstrained crystal's, and the bare levels the strained film's.", "hse06_gap_eV": 11.07, "r2scan_rvv10_gap_without_spin_orbit_coupling_eV": 9.47, "spin_orbit_coupling_included": false, "bare_ionisation_energy_eV": 11.1, "bare_electron_affinity_eV": 0.04}, "fit": "2 cells of BeF₂(10-11) on 2 of Sc₂Si₂O₇(010), with [2-1-1-3] along [101], in 59.5 Å² and 218 atoms; the film is strained by +4.3% and −4.5% in the plane and +0.4% along its normal", "values": {"valence_offset_eV": -3.47, "conduction_offset_eV": 1.21, "work_of_separation_J_per_m2": 1.55, "shortest_distance_across_A": 1.58, "interface_dipole_eV": 0.35, "alignment": "straddling (type I), with the lower conduction edge in Sc₂Si₂O₇ and the higher valence edge in Sc₂Si₂O₇"}, "standard_errors": {}, "definitions": {"valence_offset_eV": "The film's valence edge less the substrate's.", "conduction_offset_eV": "The film's conduction edge less the substrate's.", "work_of_separation_J_per_m2": "The energy to part the interface into two relaxed slabs, with the film still strained.", "shortest_distance_across_A": "The shortest distance between an atom of the substrate and one of the film.", "interface_dipole_eV": "How far joining raises the film's levels against the substrate's, from where a common vacuum level puts them."}, "search": ["the learned potential PET-MAD, with D3's dispersion, relaxed 32 placings, and has a work of separation of 1.62 J/m² for this one", "Sc₂Si₂O₇ ends, before relaxing and in one cell of its face, in ScO₂, Si₂O₃ at 1.6 Å, ScO₂ at 3.1 Å", "BeF₂ ends, before relaxing and in one cell of its face, in F, BeF₂ at 1.0 Å, BeF at 1.3 Å, BeF at 1.6 Å", "BeF₂ is chiral, and the search may have laid it in either hand"], "other_endings": [], "bonding": "shortest distance across 1.58 Å (Be–O, the film's atom first); contacts within 1.17 times their covalent radii and 0.7 Å of both atoms' shortest: Be–O 3.4 per nm² at 1.58–1.59 Å, F–Sc 6.7 per nm² at 2.04–2.43 Å", "structure": {"cell_A": [[3.248, 6.353, 0.0], [-6.114, 6.353, 0.0], [0.0, 0.0, 53.76]], "symbols": "Sc O O Si Si O O O O O Sc Sc O O Si Si O O O O O Sc Sc O O Si Si O O O O O Sc Sc O O Si Si O O O O O Sc Sc O O Si Si O O O O O Sc Sc O O Si Si O O O O O Sc Sc O O Si Si O O O O O Sc Sc O O Si Si O O O O O Sc Sc O O Si Si O O O O O Sc Sc O O Si Si O O O O O Sc F Be F F Be F F Be F F Be F F Be F F Be F F Be F F Be F F Be F F Be F F Be F F Be F F Be F F Be F F Be F F Be F F Be F F Be F F Be F F Be F F Be F F Be F F Be F F Be F F Be F F Be F F Be F F Be F F Be F F Be F F Be F F Be F F Be F F Be F F Be F F Be F", "substrate_atoms": 110, "positions_from_the_learned_potential_A": [[-0.72, 3.18, 7.36], [0.71, 1.76, 7.28], [-3.58, 10.95, 7.28], [1.69, 4.95, 8.61], [-4.56, 7.75, 8.61], [-3.77, 6.35, 8.47], [0.4, 3.93, 8.81], [-3.27, 8.78, 8.81], [-3.52, 11.27, 9.98], [0.65, 1.44, 9.98], [-0.72, 3.18, 10.39], [-0.0, 0.0, 11.32], [-0.07, 4.68, 11.63], [-2.8, 8.03, 11.63], [-3.74, 8.11, 12.96], [0.87, 4.6, 12.96], [1.62, 3.18, 12.96], [-4.96, 7.03, 12.96], [2.09, 5.68, 12.96], [-2.81, 8.03, 14.3], [-0.05, 4.68, 14.3], [3.25, 6.35, 14.58], [-0.72, 3.18, 15.59], [0.66, 1.5, 15.87], [-3.53, 11.2, 15.87], [1.66, 4.93, 17.21], [-4.52, 7.78, 17.21], [-3.77, 6.35, 17.21], [0.44, 3.85, 17.21], [-3.3, 8.86, 17.21], [-3.53, 11.2, 18.55], [0.66, 1.5, 18.55], [-0.72, 3.18, 18.83], [3.25, 6.35, 19.84], [-0.05, 4.68, 20.12], [-2.81, 8.03, 20.12], [-3.74, 8.11, 21.46], [0.87, 4.6, 21.46], [1.62, 3.18, 21.46], [-4.96, 7.03, 21.46], [2.09, 5.68, 21.46], [-2.82, 8.02, 22.79], [-0.09, 4.66, 22.77], [-2.87, 12.69, 23.11], [-0.75, 3.18, 24.06], [0.62, 1.33, 24.58], [-3.59, 11.21, 24.32], [1.61, 4.91, 25.69], [-4.43, 7.75, 25.82], [-3.61, 6.4, 26.03], [0.39, 3.8, 25.62], [-3.26, 8.84, 25.56], [-3.63, 11.01, 26.99], [-5.15, 8.08, 27.28], [-0.72, 2.98, 27.11], [-2.15, 9.53, 7.36], [-0.72, 8.11, 7.28], [-2.15, 4.6, 7.28], [-2.99, 4.95, 8.61], [0.12, 7.75, 8.61], [0.91, 6.35, 8.47], [-1.03, 10.28, 8.81], [-1.84, 2.42, 8.81], [-2.09, 4.91, 9.98], [-0.78, 7.79, 9.98], [-2.15, 9.53, 10.39], [-1.43, 6.35, 11.32], [-1.5, 11.03, 11.63], [-1.37, 1.67, 11.63], [0.94, 8.11, 12.96], [-3.81, 4.6, 12.96], [0.19, 9.53, 12.96], [-0.28, 7.03, 12.96], [-2.59, 5.68, 12.96], [-1.38, 1.67, 14.3], [-1.49, 11.03, 14.3], [-1.43, 6.35, 14.58], [-2.15, 9.53, 15.59], [-0.77, 7.85, 15.87], [-2.1, 4.85, 15.87], [-3.02, 4.93, 17.21], [0.16, 7.78, 17.21], [0.91, 6.35, 17.21], [-0.99, 10.2, 17.21], [-1.87, 2.5, 17.21], [-2.1, 4.85, 18.55], [-0.77, 7.85, 18.55], [-2.15, 9.53, 18.83], [-1.43, 6.35, 19.84], [-1.49, 11.03, 20.12], [-1.38, 1.67, 20.12], [0.94, 8.11, 21.46], [-3.81, 4.6, 21.46], [0.19, 9.53, 21.46], [-0.28, 7.03, 21.46], [-2.59, 5.68, 21.46], [-1.34, 1.68, 22.77], [-1.48, 11.05, 22.79], [-1.43, 6.36, 23.1], [-2.13, 9.54, 24.04], [-0.75, 7.88, 24.29], [-2.02, 4.92, 24.5], [-2.94, 4.96, 25.86], [0.05, 7.74, 25.72], [0.77, 6.29, 25.7], [-0.98, 10.33, 25.63], [-1.9, 2.42, 25.62], [-2.05, 4.65, 27.22], [-0.92, 8.01, 26.94], [-2.14, 9.64, 27.15], [2.78, 6.54, 46.48], [-3.15, 9.73, 45.23], [-4.1, 6.54, 45.68], [1.51, 3.14, 45.5], [-5.64, 6.24, 45.44], [-2.47, 8.45, 44.96], [0.57, 7.83, 45.0], [-2.86, 6.92, 44.91], [0.18, 0.59, 44.04], [-3.02, 6.6, 43.4], [0.03, 0.33, 42.55], [-3.75, 9.75, 42.5], [1.79, 6.33, 42.22], [0.86, 3.06, 42.15], [-2.11, 11.76, 42.06], [0.63, 1.57, 41.81], [0.57, 7.12, 41.75], [-2.63, 7.08, 40.93], [0.31, 6.93, 40.24], [-2.78, 6.89, 39.4], [2.63, 6.78, 39.33], [-4.25, 6.54, 39.08], [1.14, 6.49, 39.01], [1.03, 2.45, 38.91], [-2.2, 8.16, 38.72], [-5.48, 7.33, 38.61], [0.72, 7.31, 37.78], [0.41, 0.8, 37.08], [0.57, 7.11, 36.24], [-3.38, 7.01, 36.17], [-3.96, 9.94, 35.92], [-4.88, 6.71, 35.86], [1.32, 5.86, 35.76], [1.15, 8.38, 35.56], [-2.13, 7.56, 35.45], [-5.3, 7.54, 34.62], [-2.36, 7.38, 33.93], [-5.47, 7.3, 33.12], [-0.09, 7.21, 32.84], [2.43, 6.93, 32.77], [1.41, 3.72, 32.64], [-4.68, 6.04, 32.73], [-4.91, 8.55, 32.4], [1.23, 7.77, 32.27], [-2.11, 7.64, 31.35], [1.17, 7.7, 30.73], [-2.01, 7.55, 29.82], [0.28, 1.04, 29.72], [-3.36, 7.26, 29.09], [1.99, 7.15, 29.53], [-4.31, 9.42, 29.38], [1.69, 5.65, 29.4], [-4.71, 7.95, 28.82], [1.59, 8.0, 28.31], [-0.27, 9.71, 46.48], [-0.09, 6.55, 45.23], [-1.04, 3.36, 45.68], [-1.55, 6.32, 45.5], [-2.58, 3.06, 45.44], [0.59, 5.27, 44.96], [-2.49, 11.01, 45.0], [0.19, 3.75, 44.91], [-2.88, 3.77, 44.04], [0.04, 3.42, 43.4], [-3.03, 3.5, 42.55], [-0.7, 6.58, 42.5], [-1.26, 9.5, 42.22], [-2.2, 6.24, 42.15], [0.95, 8.59, 42.06], [-2.43, 4.74, 41.81], [-2.49, 10.3, 41.75], [0.43, 3.91, 40.93], [-2.75, 10.1, 40.24], [0.28, 3.71, 39.4], [-0.43, 9.96, 39.33], [-1.19, 3.36, 39.08], [-1.92, 9.66, 39.01], [-2.03, 5.63, 38.91], [0.86, 4.98, 38.72], [-2.42, 4.15, 38.61], [-2.34, 10.49, 37.78], [-2.65, 3.98, 37.08], [-2.48, 10.29, 36.24], [-0.33, 3.83, 36.17], [-0.9, 6.77, 35.92], [-1.82, 3.54, 35.86], [-1.74, 9.03, 35.76], [-1.91, 11.56, 35.56], [0.93, 4.38, 35.45], [-2.24, 4.36, 34.62], [0.7, 4.2, 33.93], [-2.42, 4.12, 33.12], [-3.19, 10.42, 32.81], [-0.66, 10.09, 32.81], [-1.61, 6.9, 32.65], [-1.65, 2.87, 32.66], [-1.89, 5.39, 32.4], [-1.83, 10.96, 32.33], [0.82, 4.39, 31.34], [-1.85, 10.96, 30.78], [1.05, 4.35, 29.82], [-2.71, 4.33, 29.78], [-0.34, 4.11, 28.96], [-0.98, 10.49, 29.63], [-1.19, 6.34, 29.34], [-1.48, 8.96, 29.33], [-1.73, 5.02, 28.75], [-1.37, 11.15, 28.33]], "relaxed_positions_A": [[-0.72, 3.18, 7.36], [0.71, 1.76, 7.28], [-3.58, 10.95, 7.28], [1.69, 4.95, 8.61], [-4.56, 7.75, 8.61], [-3.77, 6.35, 8.47], [0.4, 3.93, 8.81], [-3.27, 8.78, 8.81], [-3.52, 11.27, 9.98], [0.65, 1.44, 9.98], [-0.72, 3.18, 10.39], [-0.0, 0.0, 11.32], [-0.07, 4.68, 11.63], [-2.8, 8.03, 11.63], [-3.74, 8.11, 12.96], [0.87, 4.6, 12.96], [1.62, 3.18, 12.96], [-4.96, 7.03, 12.96], [2.09, 5.68, 12.96], [-2.81, 8.03, 14.3], [-0.05, 4.68, 14.3], [3.25, 6.35, 14.58], [-0.72, 3.18, 15.59], [0.66, 1.5, 15.87], [-3.53, 11.2, 15.87], [1.66, 4.93, 17.21], [-4.52, 7.78, 17.21], [-3.77, 6.35, 17.21], [0.44, 3.85, 17.21], [-3.3, 8.86, 17.21], [-3.53, 11.2, 18.55], [0.66, 1.5, 18.55], [-0.72, 3.18, 18.83], [3.25, 6.35, 19.84], [-0.05, 4.68, 20.12], [-2.81, 8.03, 20.12], [-3.74, 8.11, 21.46], [0.87, 4.6, 21.46], [1.62, 3.18, 21.46], [-4.96, 7.03, 21.46], [2.09, 5.68, 21.46], [-2.82, 8.02, 22.79], [-0.09, 4.67, 22.78], [-2.87, 12.7, 23.1], [-0.76, 3.19, 24.04], [0.62, 1.33, 24.58], [-3.6, 11.21, 24.32], [1.61, 4.91, 25.69], [-4.43, 7.75, 25.82], [-3.6, 6.4, 26.05], [0.38, 3.8, 25.62], [-3.26, 8.84, 25.57], [-3.65, 11.01, 27.0], [-5.14, 8.08, 27.29], [-0.72, 2.98, 27.1], [-2.15, 9.53, 7.36], [-0.72, 8.11, 7.28], [-2.15, 4.6, 7.28], [-2.99, 4.95, 8.61], [0.12, 7.75, 8.61], [0.91, 6.35, 8.47], [-1.03, 10.28, 8.81], [-1.84, 2.42, 8.81], [-2.09, 4.91, 9.98], [-0.78, 7.79, 9.98], [-2.15, 9.53, 10.39], [-1.43, 6.35, 11.32], [-1.5, 11.03, 11.63], [-1.37, 1.67, 11.63], [0.94, 8.11, 12.96], [-3.81, 4.6, 12.96], [0.19, 9.53, 12.96], [-0.28, 7.03, 12.96], [-2.59, 5.68, 12.96], [-1.38, 1.67, 14.3], [-1.49, 11.03, 14.3], [-1.43, 6.35, 14.58], [-2.15, 9.53, 15.59], [-0.77, 7.85, 15.87], [-2.1, 4.85, 15.87], [-3.02, 4.93, 17.21], [0.16, 7.78, 17.21], [0.91, 6.35, 17.21], [-0.99, 10.2, 17.21], [-1.87, 2.5, 17.21], [-2.1, 4.85, 18.55], [-0.77, 7.85, 18.55], [-2.15, 9.53, 18.83], [-1.43, 6.35, 19.84], [-1.49, 11.03, 20.12], [-1.38, 1.67, 20.12], [0.94, 8.11, 21.46], [-3.81, 4.6, 21.46], [0.19, 9.53, 21.46], [-0.28, 7.03, 21.46], [-2.59, 5.68, 21.46], [-1.35, 1.67, 22.78], [-1.48, 11.06, 22.79], [-1.43, 6.36, 23.08], [-2.13, 9.54, 24.03], [-0.76, 7.89, 24.29], [-2.02, 4.92, 24.51], [-2.94, 4.96, 25.85], [0.04, 7.74, 25.72], [0.76, 6.29, 25.72], [-0.99, 10.34, 25.64], [-1.91, 2.42, 25.63], [-2.05, 4.65, 27.22], [-0.92, 8.02, 26.96], [-2.15, 9.65, 27.13], [2.78, 6.52, 46.47], [-3.16, 9.72, 45.21], [-4.11, 6.53, 45.67], [1.5, 3.13, 45.49], [-5.65, 6.22, 45.43], [-2.47, 8.44, 44.94], [0.56, 7.82, 44.98], [-2.87, 6.91, 44.9], [0.17, 0.58, 44.03], [-3.03, 6.59, 43.39], [0.02, 0.31, 42.54], [-3.76, 9.74, 42.49], [1.79, 6.31, 42.2], [0.85, 3.05, 42.14], [-2.11, 11.75, 42.05], [0.62, 1.55, 41.8], [0.56, 7.11, 41.74], [-2.63, 7.07, 40.92], [0.3, 6.91, 40.23], [-2.78, 6.87, 39.39], [2.63, 6.77, 39.32], [-4.26, 6.53, 39.06], [1.13, 6.47, 39.0], [1.02, 2.44, 38.9], [-2.21, 8.14, 38.7], [-5.48, 7.32, 38.59], [0.71, 7.3, 37.76], [0.4, 0.79, 37.07], [0.57, 7.1, 36.23], [-3.39, 6.99, 36.16], [-3.97, 9.93, 35.91], [-4.88, 6.7, 35.84], [1.31, 5.84, 35.75], [1.14, 8.37, 35.55], [-2.13, 7.54, 35.44], [-5.3, 7.52, 34.61], [-2.36, 7.37, 33.91], [-5.46, 7.28, 33.1], [-0.09, 7.19, 32.86], [2.44, 6.91, 32.75], [1.41, 3.71, 32.61], [-4.67, 6.02, 32.74], [-4.91, 8.54, 32.4], [1.24, 7.74, 32.26], [-2.1, 7.62, 31.36], [1.16, 7.7, 30.73], [-2.0, 7.55, 29.81], [0.28, 1.05, 29.74], [-3.36, 7.24, 29.1], [1.99, 7.16, 29.52], [-4.3, 9.41, 29.4], [1.7, 5.65, 29.42], [-4.71, 7.95, 28.81], [1.6, 8.01, 28.33], [-0.28, 9.7, 46.47], [-0.1, 6.54, 45.21], [-1.05, 3.35, 45.67], [-1.55, 6.3, 45.49], [-2.59, 3.05, 45.43], [0.58, 5.26, 44.94], [-2.5, 10.99, 44.98], [0.19, 3.73, 44.9], [-2.89, 3.76, 44.03], [0.03, 3.41, 43.39], [-3.03, 3.49, 42.54], [-0.7, 6.56, 42.49], [-1.27, 9.49, 42.2], [-2.2, 6.22, 42.14], [0.95, 8.57, 42.05], [-2.44, 4.73, 41.8], [-2.49, 10.29, 41.74], [0.42, 3.89, 40.92], [-2.76, 10.09, 40.23], [0.28, 3.7, 39.39], [-0.43, 9.94, 39.32], [-1.2, 3.35, 39.06], [-1.93, 9.65, 39.0], [-2.04, 5.62, 38.9], [0.85, 4.96, 38.7], [-2.43, 4.14, 38.59], [-2.34, 10.47, 37.76], [-2.66, 3.96, 37.07], [-2.49, 10.27, 36.23], [-0.33, 3.82, 36.16], [-0.91, 6.75, 35.91], [-1.83, 3.52, 35.84], [-1.75, 9.02, 35.75], [-1.91, 11.54, 35.55], [0.92, 4.37, 35.44], [-2.24, 4.35, 34.61], [0.69, 4.19, 33.91], [-2.41, 4.1, 33.1], [-3.19, 10.41, 32.81], [-0.65, 10.08, 32.79], [-1.61, 6.89, 32.64], [-1.64, 2.84, 32.68], [-1.88, 5.37, 32.4], [-1.82, 10.94, 32.31], [0.82, 4.38, 31.34], [-1.84, 10.96, 30.78], [1.05, 4.34, 29.79], [-2.71, 4.34, 29.79], [-0.33, 4.1, 28.96], [-0.98, 10.48, 29.62], [-1.18, 6.33, 29.35], [-1.47, 8.96, 29.36], [-1.73, 5.01, 28.73], [-1.37, 11.15, 28.34]], "largest_force_eV_per_A": 0.074}, "notes_on_the_results": {"warnings": ["Alone, the slab of BeF₂ has rearranged, moving an atom of F by 2.3 Å. Its bare levels are that slab's, and the work is measured against it."]}, "run_times": ["structure search with the learned potential PET-MAD and D3 (218 atoms): 519 s on 16 vCPUs (AMD EPYC).", "r²SCAN+rVV10 potentials and edges of a bulk crystal in our DFT code, 2 runs (9 to 11 atoms): 5 s each on 16 vCPUs (AMD EPYC).", "HSE06 band edges of a bulk crystal in our DFT code, 2 runs (9 to 11 atoms): 7 to 9 s each on 16 vCPUs (AMD EPYC).", "r²SCAN+rVV10 relaxation of a slab in our DFT code, 3 runs (108 to 218 atoms): 77 to 554 s each on 16 vCPUs (AMD EPYC, Intel Xeon).", "r²SCAN+rVV10 single point of a slab in our DFT code, 3 runs (108 to 218 atoms): 68 to 255 s each on 16 vCPUs (Intel Xeon)."]}